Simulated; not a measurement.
{"title": "F dissolved in fcc Co, between its sites and at its vacancies", "series": ["F in elemental metals, at vacancies", "F in elemental metals, between the sites", "Light impurities in fcc Co, at vacancies", "Light impurities in fcc Co, between the sites"], "method": "Plane-wave PAW DFT in VASP 6.6.1, in a neutral periodic cell of the ideal crystal, of fixed size, with no spin–orbit coupling. The crystal is treated as wholly ferromagnetic, even above its Curie point, and RPBE leads since r²SCAN overstates such metals' magnetism. No other magnetic order was tried. The learned potentials PET-MAD-S 1.6 and PET-OMAD-S 1.0 proposed structures and shaped the optimiser's steps, and give none of the values. RPBE relaxed them with quicker settings: a coarse 2×2×2 k-mesh, a smearing of 0.2 eV, a cutoff of 400 eV, and softer PAW datasets, some with fewer semicore shells. Those also gave the guest's force constants, by central differences with the host held still. Its final energies are single points at 500 eV, with the recommended or harder datasets, on a 6×6×6 mesh in the coarse mesh's density (Harris's energy), extrapolated from a smearing of 0.1 eV to none. For those each structure was given any symmetry that it had within 0.1 Å, and stretched to those datasets' lattice, which was relaxed at 800 eV. r²SCAN and PBEsol gave single points at those structures on the coarse mesh, stretched to each one's own lattice, and take RPBE's correction for the mesh and its force constants. Each relaxed its own gases and elements.", "search": "Each potential relaxed the guest from starts all over the crystal and within 2.8 Å of each vacancy, and shook the lowest forms. RPBE screened the unlike low ones by single points, and relaxed the likeliest. A lower form can be missed, and the guest meets no other defect or guest. Twenty random cases were searched again, harder and from another seed but with the same potentials. They gave no lower interstitial, and one trap that was 0.04 eV lower. ", "definitions": "A solution energy is that of putting one guest atom in the crystal, in the lowest form found, and is positive where that costs energy. It's static unless it has the zero-point energies, of the guest and the gas alone. At a vacancy the guest may take the empty site or lie beside it, and the removed atom joins the host. A binding energy is that gained when an interstitial guest meets a vacancy that is already there. A solubility is the guests per host atom in equilibrium with 1 bar of each named gas, for an ideal gas and guests that don't meet. Above about −2 it only says how far the guest's activity must fall for the solution to be dilute, and any compound that the guest forms with the host would cap it. Values at a temperature count the guest's own harmonic vibrations and its equivalent places, but not the host's vibrations, expansion, melting or changes of phase, which can be worth a decade or two. A relaxation volume is the defect's swelling of the crystal at a fixed shape: the rise in the cell's pressure times its volume, over the bulk modulus for an even scaling of the perfect crystal. A free crystal's can differ much where the crystal is anisotropic or its atoms shift under pressure, and a small one even in sign. The strain energy is roughly what the even swelling would release, and hasn't been taken off.", "known_errors": "We found no sound measurement for this sort of guest and host, so these values are unchecked. In tests, a still finer mesh moved solution and binding energies by up to 0.07 eV (6%) in eight cases, harder datasets at 600 eV by up to 0.04 eV (1%) in six, and a self-consistent density moved five solution energies by up to 0.03 eV (1%). Seventeen metals' vacancies were within 3% of a second program's. The fine mesh's own correction can be 0.6 eV (20 to 60%), so the other methods, which borrow it, aren't wholly independent. The cell's size wasn't tested. Relaxation volumes come from the coarse mesh, and were up to 12% off for five interstitials, and probably about 20% for copper's vacancy, though one doubtful test gave 50%.", "host": {"name": "fcc Co", "structure": "face-centred cubic", "space_group": "Fm-3m (225)", "RPBE lattice constants, Å": [3.554, 3.554, 3.554], "RPBE bulk modulus, under a uniform stretch with no relaxation, GPa": 189, "supercell": "108 sites, about 10 Å or more from their images", "moment, μB per atom": {"RPBE": 1.71, "r²SCAN": 1.88, "PBEsol": 1.6}}, "forms": {"as an interstitial": {"solution energy, eV": {"from F₂ gas": {"static": {"RPBE": 1.39, "r²SCAN": 0.82, "PBEsol": 1.49}, "with zero-point energies": {"RPBE": 1.44, "r²SCAN": 0.85, "PBEsol": 1.54}}, "from HF, leaving H₂": {"static": {"RPBE": 4.08, "r²SCAN": 3.65, "PBEsol": 4.29}, "with zero-point energies": {"RPBE": 4.05, "r²SCAN": 3.59, "PBEsol": 4.26}}}, "agreement": "RPBE, r²SCAN and PBEsol put the static solution energy from F₂ gas from 0.82 to 1.49 eV, a spread of 48% of RPBE's value.", "log₁₀ of the solubility in this form": {"under F₂": {"100 °C": {"RPBE": -23.4, "r²SCAN": -15.7, "PBEsol": -24.9}, "400 °C": {"RPBE": -14.8, "r²SCAN": -10.6, "PBEsol": -15.6}, "800 °C": {"RPBE": -10.7, "r²SCAN": -8.2, "PBEsol": -11.2}}, "under HF and H₂": {"100 °C": {"RPBE": -59.1, "r²SCAN": -53.2, "PBEsol": -62.0}, "400 °C": {"RPBE": -34.7, "r²SCAN": -31.5, "PBEsol": -36.3}, "800 °C": {"RPBE": -23.3, "r²SCAN": -21.4, "PBEsol": -24.3}}}, "RPBE's lowest form": {"form": "The guest lies 1.54 Å from the nearest site, which is one of Co.", "guest's nearest atoms' distances, Å": {"Co": [1.92, 1.92, 1.92, 1.92]}, "guest's Bader charge, e": -0.72, "guest's Bader volume, Å³": 7.7, "guest's moment, μB": 0.08, "change in the cell's moment, μB": -0.1, "quanta of the guest's vibrations, meV": [53, 53, 53], "relaxation volume, Å³": 14.6, "strain energy of the fixed cell, eV": 0.1, "atoms around the guest (x y z from it, Å)": "Co 1.11 1.11 1.11; Co -1.11 -1.11 1.11; Co 1.11 -1.11 -1.11; Co -1.11 1.11 -1.11; Co 0.90 0.90 -2.69; Co -0.90 -0.90 -2.69; Co 0.90 -0.90 2.69; Co -0.90 0.90 2.69; Co -2.69 0.90 0.90; Co 2.69 -0.90 0.90; Co 0.90 -2.69 0.90; Co -0.90 2.69 0.90; Co -2.69 -0.90 -0.90; Co 2.69 0.90 -0.90; Co 0.90 2.69 -0.90; Co -0.90 -2.69 -0.90"}, "other low forms": [{"static energy over that form, eV": {"RPBE": 0.05, "r²SCAN": -0.45, "PBEsol": 0.08}, "in RPBE": {"form": "The guest lies 1.78 Å from the nearest site, which is one of Co.", "guest's nearest atoms' distances, Å": {"Co": [2.05, 2.05, 2.05, 2.05, 2.05, 2.05]}, "guest's Bader charge, e": -0.78, "guest's Bader volume, Å³": 7.7, "guest's moment, μB": 0.14, "change in the cell's moment, μB": 0.2, "quanta of the guest's vibrations, meV": [40, 40, 40], "relaxation volume, Å³": 14.2, "strain energy of the fixed cell, eV": 0.1, "atoms around the guest (x y z from it, Å)": "Co 0.00 0.00 -2.05; Co 0.00 0.00 2.05; Co -2.05 0.00 0.00; Co 2.05 0.00 0.00; Co 0.00 -2.05 0.00; Co 0.00 2.05 0.00; Co -1.81 -1.81 -1.81; Co -1.81 1.81 -1.81; Co 1.81 -1.81 -1.81; Co 1.81 1.81 -1.81; Co -1.81 -1.81 1.81; Co -1.81 1.81 1.81; Co 1.81 -1.81 1.81; Co 1.81 1.81 1.81"}}]}, "at a vacancy": {"lone vacancy's formation energy, eV": {"RPBE": 1.7, "r²SCAN": 1.73, "PBEsol": 2.01}, "solution energy, with the making of the vacancy, eV": {"from F₂ gas": {"static": {"RPBE": 0.78, "r²SCAN": 0.39, "PBEsol": 0.85}, "with zero-point energies": {"RPBE": 0.79, "r²SCAN": 0.39, "PBEsol": 0.85}}, "from HF, leaving H₂": {"static": {"RPBE": 3.48, "r²SCAN": 3.22, "PBEsol": 3.66}, "with zero-point energies": {"RPBE": 3.4, "r²SCAN": 3.13, "PBEsol": 3.57}}}, "binding energy, eV": {"static": {"RPBE": 2.3, "r²SCAN": 2.16, "PBEsol": 2.65}, "with zero-point energies": {"RPBE": 2.35, "r²SCAN": 2.19, "PBEsol": 2.7}}, "agreement": "RPBE, r²SCAN and PBEsol put the static binding energy from 2.16 to 2.65 eV, a spread of 21% of RPBE's value.", "log₁₀ of the vacancies per host atom that would trap half of the guests": {"100 °C": {"RPBE": -32.9, "r²SCAN": -31.0, "PBEsol": -37.7}, "400 °C": {"RPBE": -18.9, "r²SCAN": -17.9, "PBEsol": -21.6}, "800 °C": {"RPBE": -12.4, "r²SCAN": -11.9, "PBEsol": -14.1}}, "log₁₀ of the solubility in this form, with vacancies in equilibrium": {"under F₂": {"100 °C": {"RPBE": -13.5, "r²SCAN": -8.1, "PBEsol": -14.4}, "400 °C": {"RPBE": -8.6, "r²SCAN": -5.7, "PBEsol": -9.1}, "800 °C": {"RPBE": -6.3, "r²SCAN": -4.4, "PBEsol": -6.6}}, "under HF and H₂": {"100 °C": {"RPBE": -49.2, "r²SCAN": -45.6, "PBEsol": -51.5}, "400 °C": {"RPBE": -28.6, "r²SCAN": -26.5, "PBEsol": -29.8}, "800 °C": {"RPBE": -18.9, "r²SCAN": -17.6, "PBEsol": -19.7}}}, "in RPBE": {"form": "The guest is on a site of Co, 0.58 Å from its centre.", "guest's nearest atoms' distances, Å": {"Co": [2.14, 2.14, 2.14, 2.64, 2.64, 2.64, 2.64, 2.64, 2.64]}, "guest's Bader charge, e": -0.71, "guest's Bader volume, Å³": 9.4, "guest's moment, μB": 0.1, "change in the cell's moment, μB": -1.1, "quanta of the guest's vibrations, meV": [20, 20, 25], "relaxation volume, Å³": 2.6, "strain energy of the fixed cell, eV": 0.0, "atoms around the guest (x y z from it, Å)": "Co -1.49 1.49 -0.38; Co 0.38 1.49 1.49; Co -1.49 -0.38 1.49; Co -1.48 -2.16 -0.35; Co 2.16 1.48 -0.35; Co 0.35 1.48 -2.16; Co -1.48 -0.35 -2.16; Co 0.35 -2.16 1.48; Co 2.16 -0.35 1.48; Co 2.12 -2.12 -0.33; Co 0.33 -2.12 -2.12; Co 2.12 -0.33 -2.12; Co 0.35 3.22 -0.35; Co -3.22 -0.35 -0.35; Co 0.35 -0.35 3.22"}}}, "run_times": ["a perfect crystal, relaxed in r²SCAN in VASP, 2 runs (1 to 2 atoms): 142 to 189 s each on 32 vCPUs (AMD EPYC, Intel Xeon).", "a perfect crystal, relaxed in PBEsol in VASP, 2 runs (1 to 2 atoms): 55 to 140 s each on 32 vCPUs (AMD EPYC).", "a perfect crystal, relaxed in RPBE in VASP, 3 runs (1 to 2 atoms): 42 to 172 s each on 32 vCPUs (AMD EPYC).", "a reference gas, relaxed in r²SCAN in VASP, with its vibrations, 3 runs (2 atoms): 197 to 355 s each on 16 vCPUs (AMD EPYC, Intel Xeon).", "a reference gas, relaxed in PBEsol in VASP, with its vibrations, 3 runs (2 atoms): 142 to 195 s each on 16 vCPUs (AMD EPYC, Intel Xeon).", "a reference gas, relaxed in RPBE in VASP, with its vibrations, 3 runs (2 atoms): 90 to 153 s each on 16 vCPUs (AMD EPYC).", "single points in RPBE in VASP, with Bader charges by critic2, and RPBE's levels on the fine mesh, 6 runs (107 to 109 atoms): 2,041 to 4,190 s each on 32 vCPUs (AMD EPYC, Intel Xeon).", "a r²SCAN single point in VASP, on the coarse mesh, 6 runs (107 to 109 atoms): 3,705 to 7,341 s each on 16 vCPUs (AMD EPYC, Intel Xeon).", "a PBEsol single point in VASP, on the coarse mesh, 6 runs (107 to 109 atoms): 1,859 to 3,745 s each on 16 vCPUs (AMD EPYC, Intel Xeon).", "a search for forms and paths with the learned potential PET-MAD-S 1.6, which only proposes structures (109 atoms): 1,260 s on 8 vCPUs (AMD EPYC).", "a search for forms and paths with the learned potential PET-OMAD-S 1.0, which only proposes structures (109 atoms): 386 s on 8 vCPUs (AMD EPYC).", "the choice of the next runs, with any further paths from the learned potential PET-MAD-S 1.6, 5 runs: 2 to 4 s each on 4 vCPUs (AMD EPYC, Intel Xeon).", "a RPBE single point in VASP, to screen a proposed structure, 8 runs (108 to 109 atoms): 754 to 3,366 s each on 16 vCPUs (AMD EPYC, Intel Xeon).", "a RPBE relaxation in VASP, with the guest's force constants, 4 runs (108 to 109 atoms): 3,181 to 5,228 s each on 32 vCPUs (AMD EPYC, Intel Xeon).", "a RPBE search for a saddle in VASP, with the guest's force constants and a descent to its ends, 2 runs (109 atoms): 2,134 to 4,226 s each on 32 vCPUs (AMD EPYC).", "a RPBE search for a saddle in VASP, from an elastic band, with the guest's force constants and a descent to its ends (109 atoms): 15,024 s on 32 vCPUs (AMD EPYC).", "a search for single sites' forms with the learned potential PET-MAD-S 1.6, which only proposes structures (107 atoms): 238 s on 4 vCPUs (AMD EPYC).", "a search for single sites' forms with the learned potential PET-OMat-S 1.0, which only proposes structures (107 atoms): 130 s on 4 vCPUs (AMD EPYC).", "a RPBE relaxation in VASP (107 atoms): 1,380 s on 32 vCPUs (AMD EPYC).", "a search for the guest's forms at a vacancy with the learned potential PET-MAD-S 1.6, which only proposes structures (108 atoms): 286 s on 8 vCPUs (Intel Xeon).", "a search for the guest's forms at a vacancy with the learned potential PET-OMAD-S 1.0, which only proposes structures (108 atoms): 152 s on 8 vCPUs (AMD EPYC)."]}